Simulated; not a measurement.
{"formula": "SbS24Cl3", "space_group": "R3m", "property": "Bader charges", "method": {"name": "r²SCAN+rVV10, with Bader's analysis of the density", "program": "our DFT code", "known_error": "In our tests on over 100 crystals, our DFT code's and VASP's mean charges of an element differed by 0.01 e in the median, and by about 0.3 e at most, in perchlorates, where our DFT code's match a calculation with all the electrons."}, "notes": ["A Bader charge is not an oxidation state: in a salt it's usually smaller, and in an alloy it also counts how the atoms share the space.", "Our own script averages the atoms' charges, and gives any maximum of the density on a bond between two like atoms of a non-metal or metalloid to those atoms.", "The values leave out spin–orbit coupling.", "The remaining notes are on the crystal's structure and ground state.", "In a crystal of molecules, the gap in r²SCAN+rVV10 was typically 35 to 45% narrower than by G₀W₀ in our tests."], "structure": {"cell": {"a": 24.234, "c": 4.326}, "sites": [["Sb", "3a", 0, 0, 0.0284], ["S", "9b", 0.0889, 0.9111, 0.1224], ["S", "9b", 0.2022, 0.7978, 0.2047], ["S", "18c", 0.0346, 0.2074, 0.3597], ["S", "18c", 0.042, 0.4245, 0.8316], ["S", "18c", 0.1156, 0.3664, 0.4225], ["Cl", "9b", 0.285, 0.715, 0.4047]], "relaxed_in": "r²SCAN+rVV10", "starting_structure": "a guess, made by putting other elements into another crystal's structure, and relaxing or resizing it with learned potentials"}, "values": {"mean_charges_e": {"Sb": 1.64, "S": 0.0, "Cl": -0.56}, "mean_basin_volumes_Å3": {"Sb": 23.6, "S": 25.2, "Cl": 33.2}}, "ground_state": {"method": "r²SCAN+rVV10", "program": "our DFT code", "energy_above_hull_meV_per_atom": 5, "magnetic_order": "none"}, "run_times": {"this_property": ["Our DFT code, r²SCAN+rVV10 single point with Bader charges (28 atoms, 64 k-points): 18 s on 16 vCPUs (AMD EPYC)."]}}